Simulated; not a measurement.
{"film": "amorphous In–Ga–Sn–Zn oxide (In:Ga:Sn:Zn = 2:1:1:2)", "defect": "an oxygen vacancy", "series": "Oxygen vacancies in amorphous In–Ga–Sn–Zn oxide (In:Ga:Sn:Zn = 2:1:1:2), from site to site", "method": "Plane-wave PAW DFT in our DFT code, at the one k-point (¼, ¼, ¼) and at the film's own fixed lattice. r²SCAN found the structures, with the middle of a smooth cutoff at 330 eV in the searches and then at 540 eV. HSE06, DD-PBE0 and HISS are single points at those structures, at 510 eV. DD-PBE0 has 1/ε∞ = 0.259 of exact exchange, by the film's calculated ε∞, and HISS is a double range-separated hybrid. An even number of electrons was relaxed without spin, and then tested for a lower magnetic state in r²SCAN, but in the hybrids only at saddles with a narrow gap. \"HSE06, relaxed\" is no single point, but has each structure converged again in HSE06. At each charge DFT relaxed starting structures about the site, and for a full shell that stayed there a learned potential proposed more. The lowest form at the site was taken, which needn't be the lowest in the cell. Where hops were searched, it then settled, step by step, into any lower minimum that it reaches with its electrons kept, either over less than 0.2 eV or, if that minimum is no hop away, by a way no higher than its lowest hop. Values are for the settled form unless they say otherwise. A vacancy lies at that O site of the perfect film which is left over when all O are matched to those by the least movement, so it can move while trapped electrons stay on some of the same metals. An ionised one often settles at another site, and its main level then includes that move. Annealing, which wasn't done, would let an ionised one find lower sites and the glass close up further about it, and so raise its levels. Where no other start held two electrons, some moved metals or an O by 1 to 3 Å to make room for them, and how fast such a form arises is unknown. A hop moves an O or H by over 1.5 Å to another site, or changes what an H is bonded to. It keeps any trapped electrons at every minimum and saddle on its way, and in r²SCAN has a barrier back of at least 0.15 eV. Its barrier is r²SCAN's highest saddle over the start, with no zero-point energy or correction for images. Where it has several, those within 0.1 eV of that one were tested too, and some lower ones, as where its prefactor is large. Its rate adds the waiting time over any of them that lengthens the wait by a quarter or more in some method. An untested one may still be the slowest. A rate is along that one way, and counts no time in any minimum but the start. A hop's end may fall further. A single hop may be undone, so these aren't the activation energies of diffusion. Climbing-image nudged elastic bands (NEBs) ran towards the likeliest neighbouring minima. A saddle was sought at each hump, and any that converged was relaxed down both sides, until saddles, or NEBs with no hump, joined the two ends, or a few rounds had run. The lowest hops found are given, with each sort of end in turn. Rates are from harmonic transition-state theory with quantum modes and no thermal expansion, times Skodje and Truhlar's tunnelling factor for a parabolic barrier. A prefactor is one saddle's rate divided by exp(−barrier/kT), so it includes the zero-point energy, which the barrier leaves out. Every method's rate has r²SCAN's prefactor, in which any other mode within 15 cm⁻¹ of zero counts as 15. The modes are the whole cell's, at the lower cutoff. Structures and charges are r²SCAN's. A metal counts as bonded to O and to H within 2.65 and 2.45 Å for In, 2.35 and 2.2 Å for Ga, 2.6 and 2.35 Å for Sn and 2.5 and 2.25 Å for Zn. A bond to O is broken or made if it passes that by 0.15 Å on both sides. Coordinates are in Å from the O, the vacant site, the H or the middle of two H.", "film's_making": "The film is modelled by 6 cubic and periodic cells of 145 atoms, with no surface and no hydrogen of their own. They're fully oxidised (In at +3, Ga at +3, Sn at +4, Zn at +2), so no cation dopes them, and they have no carriers. A learned potential cooled each from a melt, at 30 K/ps from 1,900 to 700 K, at no pressure. Its cations began mixed at random, and cells so small can't show whether they would separate. 1 more of this film's cells was dropped for beginning to crystallise. r²SCAN relaxed the cells to zero pressure, though a cube keeps a shear stress, mostly of 1 to 2 GPa, and aged them: it put a vacancy (neutral, and +2) or a proton at each O, or a hydride beside each metal atom, relaxed, undid that and relaxed again, and kept forms that were over 0.04 eV lower with no O–O or metal–metal bond. A wider search can still find lower ones. A sputtered or ALD film isn't made so, and its structure may differ.", "known_errors": "A random sample of defects was repeated, across some tens of amorphous oxides of In or Sn with various other cations. At the same structures, 55 r²SCAN barriers differed in VASP by 0.04 eV (root mean square; 5% of their mean). Against the RPA at the same structures, 227 barriers differed by 14% of their mean in r²SCAN, 8% in HSE06, 7% in DD-PBE0 and 18% in HISS (root mean squares). On average r²SCAN's were 7% lower, and HISS's 7% higher. The following tests are of the same methods in amorphous In–Ga–Zn oxides, and not in this film. At 34 sites r²SCAN's search was repeated with twice the effort and another seed. Of their 50 lowest barriers, 37 stayed within 0.05 eV. The rest moved by a median of 24%, and three several-fold, mostly as the defect began in another form. At the full cutoff and with opposite finite differences, 12 hops' r²SCAN prefactors moved by 0.08 of a decade (root mean square; 20%), but the harmonic approximation itself wasn't tested. Converged again in cells eight times as large, in r²SCAN at the lower cutoff, 61 barriers moved by 0.10 eV (root mean square; 12% of their mean), and most where the defect rearranges the film widely. Nine more had saddles whose filled level lay over r²SCAN's conduction edge or within 0.3 eV of it, and at least four of those ionised. Even with their electrons kept at the defect, the nine fell by 25% on average (17% in HSE06 at those structures), and two by over 75%. ", "lab_check": "Nothing that this method gives for defects in this film has been checked against measurements. Against six measured amorphous oxides with Sn or Mg, HSE06's gaps were on average 31% too narrow, and HISS's and DD-PBE0's 12 and 15% off (root mean squares). What follows is of the same method in oxides of In, Ga and Zn alone. We found no measured barrier or rate that is known to be this defect's, so these values are unchecked. Models of films' anneals and transistors' drift that were built on like calculations have missed their tests against measurements.", "cell": {"atoms": "In20 Ga10 Sn10 Zn20 O85", "side_Å": 12.07, "film's_density_g/cm³": 6.36}, "site": "cell 1, site 135 (InSn2Zn), an O that was chosen at random, apart from its cell's others", "charges": [{"charge": "+2", "start": {"vacant_O_site_in_the_perfect_film,_which_isn't_the_chosen_one": {"its_metals_(and_how_many_O_each_has)": "Sn at 2.07 Å (6 O), In at 2.15 Å (5 O), In at 2.16 Å (6 O), In at 2.38 Å (6 O)", "Bader_charge_e": -1.31, "electron's_potential_energy_over_the_mean_at_O_eV": 0.12}}, "search": "22 relaxations at neighbouring places, 36 NEBs and 39 saddles", "hops": [{"hop": "the vacancy moves", "saddles_on_the_way": 4, "film's_change": {"furthest_move": "O by 2.11 Å", "move_over_0.5_Å": "12 O, 3 Zn and 2 In", "bonds_broken": "7 In–O, 1 Sn–O and 4 Zn–O", "bonds_made": "5 In–O, 1 Ga–O, 1 Sn–O and 5 Zn–O"}, "saddle": {"its_unstable_mode_moves_most": "O", "moving_O's_metals": "Sn at 1.91 Å (5 O), In at 2.00 Å (5 O)", "atoms_within_3.5_Å_of_the_moving_O_xyz": "O 0.00 0.00 0.00; Sn -1.51 -0.69 0.95; In 1.65 -0.10 -1.13; O -1.84 1.32 1.43; O 1.68 2.05 -0.78; O -1.62 -2.45 -0.08; O 0.54 -0.07 -2.98; O -0.72 -1.09 2.77; Zn 0.90 -0.02 3.00; In -1.49 0.28 -2.84; O -3.06 0.50 -1.12; O -1.06 2.29 -2.19; In -2.37 2.33 -0.47; O 2.21 -2.06 -1.69", "imaginary_wavenumber_cm⁻¹": 141}, "end": {"metals_about_the_emptied_site": "InSnZn2"}, "end_over_the_start_eV": {"r²SCAN": 0.47, "HSE06": 0.48, "DD-PBE0": 0.48, "HISS": 0.44}, "barrier_eV": {"r²SCAN": 1.08, "HSE06": 1.08, "DD-PBE0": 1.08, "HISS": 1.04, "HSE06, relaxed": 1.09}, "barrier's_range_across_methods": {"eV": 0.05, "percent_of_their_mean": 5}, "repeats": [{"method": "Exact exchange with RPA correlation in our DFT code, on r²SCAN's orbitals, with a screening cutoff of 200 eV and at the same k-point and structures. The program warns of so coarse a mesh, but in one InGaZnO₄ cell a 2×2×2 one moved a level and two barriers by under 0.01 eV (about 1% of a barrier).", "barrier_eV": 1.1}], "zero-point_change_eV": 0.0, "rates": {"100 °C": {"prefactor_THz": 12.0, "log10_of_the_rate_per_second": {"r²SCAN": -1.5, "HSE06": -1.5, "DD-PBE0": -1.6, "HISS": -0.9, "HSE06, relaxed": -1.6}, "range_in_decades": 0.7}, "250 °C": {"prefactor_THz": 13.0, "log10_of_the_rate_per_second": {"r²SCAN": 2.7, "HSE06": 2.7, "DD-PBE0": 2.7, "HISS": 3.1, "HSE06, relaxed": 2.6}, "range_in_decades": 0.5}, "400 °C": {"prefactor_THz": 14.0, "log10_of_the_rate_per_second": {"r²SCAN": 5.1, "HSE06": 5.0, "DD-PBE0": 5.0, "HISS": 5.4, "HSE06, relaxed": 5.0}, "range_in_decades": 0.4}}, "notes": ["At the end, relaxing in HSE06 led to another structure, with a move of 0.6 Å, so that has no value."]}, {"hop": "the vacancy moves", "saddles_on_the_way": 4, "film's_change": {"furthest_move": "O by 2.00 Å", "move_over_0.5_Å": "11 O, 3 Zn and 1 In", "bonds_broken": "5 In–O, 1 Sn–O and 4 Zn–O", "bonds_made": "3 In–O, 1 Ga–O, 2 Sn–O and 5 Zn–O"}, "saddle": {"its_unstable_mode_moves_most": "O", "moving_O's_metals": "In at 2.04 Å (6 O), In at 2.14 Å (6 O), Sn at 2.53 Å (6 O)", "atoms_within_3.5_Å_of_the_moving_O_xyz": "O 0.00 0.00 0.00; In -1.35 0.75 -1.33; In 1.99 0.33 0.71; Sn -0.90 -0.30 2.35; O 1.13 -0.25 2.51; O -1.26 -2.05 1.44; In 1.40 -1.55 -1.92; O 2.51 -1.56 -0.19; O -0.80 2.77 -0.75; O 1.68 2.44 0.89; O -0.48 -2.49 -1.89; O -2.97 1.06 0.32; O -2.83 -0.89 -1.48; In -2.03 -2.67 -0.40; O -1.19 1.72 2.75", "imaginary_wavenumber_cm⁻¹": 166}, "end": {"metals_about_the_emptied_site": "In3"}, "end_over_the_start_eV": {"r²SCAN": 0.97, "HSE06": 1.02, "DD-PBE0": 1.03, "HISS": 1.07}, "barrier_eV": {"r²SCAN": 1.15, "HSE06": 1.21, "DD-PBE0": 1.21, "HISS": 1.26, "HSE06, relaxed": 1.22}, "barrier's_range_across_methods": {"eV": 0.1, "percent_of_their_mean": 9}, "zero-point_change_eV": -0.03, "rates": {"100 °C": {"prefactor_THz": 38.0, "log10_of_the_rate_per_second": {"r²SCAN": -2.0, "HSE06": -2.7, "DD-PBE0": -2.8, "HISS": -3.4, "HSE06, relaxed": -2.9}, "range_in_decades": 1.4}, "250 °C": {"prefactor_THz": 36.0, "log10_of_the_rate_per_second": {"r²SCAN": 2.4, "HSE06": 1.9, "DD-PBE0": 1.9, "HISS": 1.5, "HSE06, relaxed": 1.8}, "range_in_decades": 1.0}, "400 °C": {"prefactor_THz": 35.0, "log10_of_the_rate_per_second": {"r²SCAN": 4.9, "HSE06": 4.5, "DD-PBE0": 4.5, "HISS": 4.1, "HSE06, relaxed": 4.4}, "range_in_decades": 0.8}}, "notes": ["At the end, relaxing in HSE06 led to another structure, with a move of 0.6 Å, so that has no value."]}, {"hop": "the vacancy moves", "saddles_on_the_way": 2, "at_the_highest": "a rearrangement on the way", "film's_change": {"furthest_move": "O by 2.61 Å", "move_over_0.5_Å": "11 O, 5 Zn and 1 In", "bonds_broken": "6 In–O, 2 Ga–O, 2 Sn–O and 6 Zn–O", "bonds_made": "3 In–O, 1 Ga–O, 3 Sn–O and 8 Zn–O"}, "saddle": {"its_unstable_mode_moves_most": "O", "moving_O's_metals": "Sn at 1.95 Å (6 O), Zn at 1.96 Å (4 O), Zn at 2.02 Å (4 O)", "atoms_within_3.5_Å_of_the_moving_O_xyz": "O 0.00 0.00 0.00; Sn 1.62 -0.87 0.63; Zn -0.05 1.36 -1.41; Zn -1.85 -0.70 -0.44; O -1.97 1.21 -0.90; O 0.34 -2.03 1.76; In -1.97 1.49 1.43; O -2.48 -0.51 1.42; O 1.80 -1.77 -1.53; O 2.90 0.52 -0.36; Zn 0.05 -2.44 -1.90; O 0.65 2.96 -0.62; O 2.05 0.30 2.31; O 0.78 0.65 -3.05; O -1.92 -2.41 -1.28; Zn -1.65 -2.24 2.03", "imaginary_wavenumber_cm⁻¹": 63}, "end": {"metals_about_the_emptied_site": "In2Zn"}, "end_over_the_start_eV": {"r²SCAN": 0.76, "HSE06": 0.8, "DD-PBE0": 0.8, "HISS": 0.86, "HSE06, relaxed": 0.81}, "barrier_eV": {"r²SCAN": 1.22, "HSE06": 1.2, "DD-PBE0": 1.2, "HISS": 1.18}, "barrier's_range_across_methods": {"eV": 0.04, "percent_of_their_mean": 3}, "zero-point_change_eV": 0.0, "rates": {"100 °C": {"prefactor_THz": 10.0, "log10_of_the_rate_per_second": {"r²SCAN": -3.5, "HSE06": -3.2, "DD-PBE0": -3.2, "HISS": -3.0}, "range_in_decades": 0.5}, "250 °C": {"prefactor_THz": 12.0, "log10_of_the_rate_per_second": {"r²SCAN": 1.3, "HSE06": 1.5, "DD-PBE0": 1.5, "HISS": 1.6}, "range_in_decades": 0.3}, "400 °C": {"prefactor_THz": 12.0, "log10_of_the_rate_per_second": {"r²SCAN": 3.9, "HSE06": 4.1, "DD-PBE0": 4.1, "HISS": 4.2}, "range_in_decades": 0.3}}, "notes": ["At the saddle, relaxing in HSE06 led to another structure, with a move of 0.6 Å, so that has no value."]}]}, {"charge": "0", "start": {"vacant_O_site_in_the_perfect_film": {"its_metals_(and_how_many_O_each_has)": "Zn at 2.02 Å (5 O), Sn at 2.16 Å (6 O), In at 2.17 Å (6 O), Sn at 2.20 Å (6 O)", "Bader_charge_e": -1.32, "electron's_potential_energy_over_the_mean_at_O_eV": -0.04}, "trapped_electrons": {"of_the_highest_filled_level": "Sn with 4 O has 21% (and gains 0.93 e), In with 5 O has 9% (and gains 0.26 e)", "closest_of_those_metals": "Sn–In at 3.01 Å, against 3.93 in the perfect film"}}, "search": "13 relaxations at neighbouring places, 14 NEBs and 23 saddles", "ionising": "It can give electrons to the conduction band. In r²SCAN the lowest such way found has its top 0.23 eV over the start. That is only an upper bound, and has no rate, since the band lies well over its true edge at this k-point.", "hops": "None with a converged saddle and its electrons trapped all the way was found within about 3.5 eV, which doesn't show that there is none.", "notes": ["The search went on past any minimum in which its electrons stayed on the same two metals, or in the same lone pair of a Sn, Sb or Ge, and counted that as its own site."]}], "note_on_the_runs": "A run of rough relaxations has up to four, with the time of all and the steps of the longest.", "run_times": ["rough r²SCAN relaxations of a search, in our DFT code, 10 runs (144 atoms): 155 to 1,289 s each on 4 vCPUs (AMD EPYC, Intel Xeon).", "rough r²SCAN bands, with their saddles and descents, in our DFT code, 50 runs (144 atoms): 142 to 5,166 s each on 4 vCPUs (AMD EPYC, Intel Xeon).", "r²SCAN saddle search and single point, in our DFT code, 4 runs (144 atoms): 189 to 552 s each on 8 vCPUs (AMD EPYC, Intel Xeon).", "single points in HSE06, DD-PBE0, HISS, with the search for lower states, in our DFT code, 6 runs (144 atoms): 35 to 47 s each on one H100.", "HSE06 saddle search and single point, in our DFT code, 3 runs (144 atoms): 27 to 42 s each on one H100.", "r²SCAN relaxation and single point, in our DFT code, 3 runs (144 atoms): 163 to 306 s each on 8 vCPUs (AMD EPYC).", "HSE06 relaxation and single point, in our DFT code, 3 runs (144 atoms): 22 to 25 s each on one H100.", "the whole cell's rough r²SCAN force constants, by finite differences, in our DFT code, 4 runs (144 atoms): 128 to 170 s each on one H100.", "single point with r²SCAN, then the RPA, in our DFT code, 2 runs (144 atoms): 61 to 64 s each on one H100."]}